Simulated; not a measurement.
{"formula": "Na3PoS2", "space_group": "Ibam", "property": "orbital make-up of the electronic states", "method": {"name": "r²SCAN+rVV10, with Löwdin's projections of the states", "program": "our DFT code", "known_error": "In our tests on 61 crystals, our DFT code and VASP agreed within 0.05 eV on a centre and 1 point on a share nine times in ten, but another choice of orbitals often changes a share by 10 to 60% of itself, and typically moves a centre by 0.1 eV, or by 0.3 for an early metal's d and 0.7 for a metal's p."}, "notes": ["Our DFT code projects the states on free atoms' orbitals, made orthogonal by Löwdin's method, and our own script averages over energy, so counts and shares are approximate.", "A shell's centre is the mean energy of the middle 80% of its filled states, over all its element's atoms, and its marks are the means around their 10% and 90% points. Its count includes its share of the bonds, so a formally empty shell has one too.", "Energies are from the Fermi level, and states are counted down to −17 eV. A shell may have gaps between its marks, so its centre is a mean and needn't be a level. Weight in a distant band can pull a mark far out, and the centre too.", "Densities of states are of both spins, and are converged to about 5%, except beside narrow peaks and in dips. Those at the Fermi level are averaged over about 0.1 eV, so beside a steep edge they take in its tail.", "The rest of the states lies in shells that aren't named, such as most elements' outer s, or in no orbital, as between the atoms. Most metals' empty p shells aren't projected on, so their neighbours' counts and shares take in part of that weight.", "These states are calculated without spin–orbit coupling, which would split Po 6p.", "The remaining notes are on the crystal's structure and ground state.", "Nearly all the compounds of Po from which the hull is built are copies of like elements' compounds, so a missing competing phase is likelier than usual."], "caution": "Some of these results are doubtful; see the notes after them.", "structure": {"cell": {"a": 6.73, "b": 13.204, "c": 6.683}, "sites": [["Na", "4a", 0, 0, 0.25], ["Na", "8g", 0, 0.2715, 0.25], ["Po", "4d", 0.5, 0, 0], ["S", "8j", 0.2001, 0.1413, 0]], "relaxed_in": "r²SCAN+rVV10", "starting_structure": "a guess, made by putting other elements into another crystal's structure, with its cell estimated from like compounds, by learned potentials and a fit to DFT's volumes"}, "values": {"filled_shells": {"Po 6p": {"electrons_per_atom": 3.9, "centre_eV": -2.24, "lower_mark_eV": null, "upper_mark_eV": -0.1}, "S 3p": {"electrons_per_atom": 5.1, "centre_eV": -1.5, "lower_mark_eV": -3.3, "upper_mark_eV": -0.4}}, "states_at_the_fermi_level_per_eV_per_atom": 0.38, "mean_states_per_eV_per_atom_in_ranges_from_the_fermi_level": {"−1.5 to 0 eV": 0.83, "−0.3 to 0 eV": 0.95, "0 to 0.3 eV": 0.092, "0 to 1.5 eV": 0.052}, "shares_at_the_fermi_level_percent": {"Po 6p": 49, "S 3p": 48, "the rest": 2}, "states_at_the_fermi_level_per_eV_per_atom_of_its_element": {"Po 6p": 1.11, "S 3p": 0.55}}, "ground_state": {"method": "r²SCAN+rVV10", "program": "our DFT code", "energy_above_hull_meV_per_atom": 35, "magnetic_order": "none"}, "notes_on_the_results": {"notes": ["Part of Po 6p lies far down, among the s bands, which pull its lower mark down to −5.3 eV, so that isn't given as a value.", "Averaged over about 0.1 eV, the curve that gives the ranges' means has 0.701 at its own Fermi level, so the figures at the Fermi level depend much on how the states are smeared and sampled.", "Within 1.5 eV of the Fermi level the density of states, per eV and atom and averaged over about 0.1 eV, is highest (1.52) at −0.95 eV. It stays above half of that from −1.83 to −0.78 eV, which reaches beyond those 1.5 eV. Within 1.5 eV of the Fermi level it is lowest (0.037) at the upper end of that range.", "The remaining notes are on the crystal's structure and ground state.", "Spin–orbit coupling takes the ground state's density of states at the Fermi level from 0.38 to 0.00 per eV per atom."]}, "run_times": {"this_property": ["Our DFT code, r²SCAN+rVV10 single point with density of states (12 atoms, 6×6×6 k-mesh, 11×11×11 k-mesh for the density of states): 83 s on 16 vCPUs (Intel Xeon)."]}}